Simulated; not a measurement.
{"series": "Adsorption of NHx on TiN(111), with a full layer of O in the places of the next N, and H on one O in three", "what_changes": "the number of H", "about": "These values are gathered from the members' own records, and the series may have further members that aren't given here. A pair of members is compared in the methods that have both. The methods disagree on it if two put it in opposite orders, each by more than any stated margin, and it's otherwise too close to tell if one is within that margin. Signs are counted likewise. A percentage is null where the mean size is within the margin. Agreement between methods doesn't show that they're right.", "quantities": [{"quantity": "adsorption energy, in eV", "methods_and_checks": ["Plane-wave PAW DFT, with one adsorbate in a periodic slab's cell. A learned potential proposed the poses, r²SCAN+rVV10 relaxed the best, and the other functionals took its lowest structure, which they relaxed again on metals and left as it was elsewhere, so another form may be lower in them. Each value is for the lowest structure found in which the adsorbate stays whole, counted from the clean slab and the free adsorbate, and is negative for binding. A member that reacted in every start, or in effect in its lowest structure, is missing. Reactions weren't searched for and no barrier was calculated, so a member with no remark on a lower product may be only metastable too. Members can also differ in their cell, as each one's coverage shows, and unlike surfaces in their slab's thickness and in how fully they're ended."], "members": [{"member": "N", "note": "1.1 per nm²; N bonded to the surface's Ti at 1.85 Å, with 3 Ti–N and 2 Ti–O bonds of the slab opened; its class is unchecked against measurements", "r²SCAN+rVV10": -5.29, "rev-vdW-DF2": -5.31, "vdW-DF2": -6.15, "RPBE": -5.4}, {"member": "NH2", "note": "1.1 per nm²; N bonded to the surface's Ti at 1.89 Å, with 3 Ti–N bonds of the slab opened; the search also met a lower product of a reaction, at -3.47 eV in r²SCAN+rVV10; its class is unchecked against measurements", "r²SCAN+rVV10": -2.04, "rev-vdW-DF2": -2.08, "vdW-DF2": -2.62, "RPBE": -2.04}, {"member": "NH3", "note": "1.1 per nm²; hydrogen-bonded; its class is unchecked against measurements", "r²SCAN+rVV10": -0.71, "rev-vdW-DF2": -0.69, "vdW-DF2": -0.58}], "agreement": {"margin": 0.05, "all methods": {"on_each_member's_sign": {"agree": 3, "disagree": 0}, "on_each_pair's_order": {"agree": 3, "disagree": 0}}, "rev-vdW-DF2 against r²SCAN+rVV10": {"on_each_member's_sign": {"agree": 3, "disagree": 0}, "on_each_pair's_order": {"agree": 3, "disagree": 0}, "mean_difference": -0.0133, "mean_absolute_difference_as_percent_of_the_mean_size": 1.0, "mean_absolute_difference_in_changes_between_members_as_percent_of_their_mean_size": 1.3}, "vdW-DF2 against r²SCAN+rVV10": {"on_each_member's_sign": {"agree": 3, "disagree": 0}, "on_each_pair's_order": {"agree": 3, "disagree": 0}, "mean_difference": -0.437, "mean_absolute_difference_as_percent_of_the_mean_size": 19.5, "mean_absolute_difference_in_changes_between_members_as_percent_of_their_mean_size": 21.6}, "RPBE against r²SCAN+rVV10": {"on_each_member's_sign": {"agree": 2, "disagree": 0}, "on_each_pair's_order": {"agree": 1, "disagree": 0}, "mean_difference": -0.055, "mean_absolute_difference_as_percent_of_the_mean_size": 1.5, "mean_absolute_difference_in_changes_between_members_as_percent_of_their_mean_size": 3.4}}}]}